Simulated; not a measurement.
{"formula": "Cm(BF4)3", "space_group": "P6_3/m", "property": "Bader charges", "method": {"name": "r²SCAN, with Bader's analysis of the density", "program": "our DFT code", "known_error": "In our tests on over 100 crystals, our DFT code's and VASP's mean charges of an element differed by 0.01 e in the median, and by about 0.3 e at most, in perchlorates, where our DFT code's match a calculation with all the electrons."}, "notes": ["A Bader charge is not an oxidation state: in a salt it's usually smaller, and in an alloy it also counts how the atoms share the space.", "Our own script averages the atoms' charges, and gives any maximum of the density on a bond between two like atoms of a non-metal or metalloid to those atoms.", "The values leave out spin–orbit coupling.", "The remaining notes are on the crystal's structure and ground state.", "Nearly all the compounds of Cm from which the hull is built are copies of like elements' compounds, so a missing competing phase is likelier than usual.", "The gap of a halide in r²SCAN is typically 25 to 35% too narrow, by our tests.", "With spin–orbit coupling a gap in r²SCAN is usually too narrow, so it needn't be nearer the real one than the gap without.", "r²SCAN can choose the wrong magnetic order, or give one to a crystal that really has none."], "caution": "The crystal's structure or ground state is in some doubt; see the notes after the results.", "structure": {"cell": {"a": 9.004, "c": 5.773}, "sites": [["Cm", "2c", "1/3", "2/3", 0.25], ["B", "6h", 0.3835, 0.0925, 0.25], ["F", "6h", 0.0276, 0.4715, 0.25], ["F", "6h", 0.2133, 0.0154, 0.25], ["F", "12i", 0.2001, 0.742, 0.5522]], "relaxed_in": "r²SCAN", "starting_structure": "a guess, made by putting other elements into another crystal's structure, with its cell estimated from like compounds, by learned potentials and a fit to DFT's volumes"}, "values": {"mean_charges_e": {"Cm": 2.46, "B": 2.52, "F": -0.84}, "mean_basin_volumes_Å3": {"Cm": 15.9, "B": 1.0, "F": 14.5}}, "ground_state": {"method": "r²SCAN", "program": "our DFT code", "energy_above_hull_meV_per_atom": 0, "magnetic_order": "ferromagnetic", "kind_of_order_is_decided_in_this_method": false}, "notes_on_the_results": {"notes": ["The basins leave out 5% of the cell, where the density is under 0.001 electrons per bohr³.", "The remaining notes are on the crystal's structure and ground state.", "The magnetic order is undecided, since the lowest states are too close to rank with confidence."]}, "run_times": {"this_property": ["Our DFT code, r²SCAN single point with Bader charges (32 atoms, 112 k-points, spin-polarised): 30 s on 16 vCPUs (Intel Xeon)."]}}